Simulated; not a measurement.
{"reaction": "Sn(N(CH3)2)4 + HI → Sn(N(CH3)2)3I + HN(CH3)2", "what": "Protolysis in the gas: the I of HI takes the place of N(CH3)2 on Sn, and that leaves with its H.", "about": "One reaction of two uncharged molecules in the gas. The first is a precursor for atomic layer or chemical vapour deposition, a fragment of one or the product of its earlier exchanges, and the other a co-reactant, etchant, by-product or radical that it may meet. Such reactions run where doses overlap, and are only analogues of those on a surface. The reaction was listed by rule, so the same pair may react faster in another way, and its molecules may never have been made. Each is taken as a monomer, though some, such as BH3 and many of Al's, dimerise. Formulas show which atoms are joined, and no multiple bonds.", "method": {"program": "PySCF 2.15.1, in Gaussian basis sets with density fitting. Elements beyond Kr have scalar-relativistic core potentials, and lighter ones no relativity.", "search": "The learned potential OrbMol-v2 searched each molecule's shapes, conformers and spins. It sought the path from random guesses with the bonds half made, and by drawing the free molecules together, and followed each saddle down on both sides. Isomers of one complex are taken to interconvert freely.", "structures": "The lowest few forms of each molecule and the lowest path's saddles were relaxed in ωB97X-D3(BJ), in def2-TZVP with def2-SVP on C and H. So were that path's intermediates, and the reactants' complex and the deepest one where the potential binds them by over 34 kJ/mol, in one whole spin. That functional also gave the harmonic vibrations (by finite differences), the dipoles, the Mayer bond orders and the Hirshfeld charges, whose free atoms are spherical, spin-restricted Hartree–Fock ones.", "energies": "Single points on those structures in def2-TZVPD, with no counterpoise correction. ωB97M-V is the main method, and each molecule has the spin that is lowest in it. Open shells are unrestricted, and so is a singlet saddle, pair's complex or molecule with a partly filled d shell, where ωB97X-D3(BJ) finds that lower. Those states were tested for stability only in that functional, from which the others start. The d⁰ molecules of Cr, Ru and Os were tested too, unless a doubt says otherwise, but are taken as open shells only where all four functionals prefer that by 8 kJ/mol or more, since exact exchange favours it. Other singlet molecules are restricted and untested. r²SCAN has no exact exchange, and usually puts barriers too low. Spin–orbit coupling is left out, but for the levels of free O, OH and halogen atoms, which are from separate first-order PBE0 runs in our DFT code.", "thermal_terms": "Ideal gases at 1 bar, of rigid rotors with unscaled harmonic vibrations, each in one conformer. The entropy of modes under about 100 cm⁻¹ is damped by Grimme's formula. All the methods share these terms.", "rates": "Transition-state theory from the free reactants over each saddle, with Eckart's tunnelling. That is in series with their meeting, as hard spheres 5 Å across, and with the products' parting, by detailed balance with such a meeting (or for a single product, with its falling apart at kT/h). They're forward rates, in the limit of high pressure, with any complex in a steady state. An error of 10 kJ/mol changes one eightfold at 300 °C. The shared entropies' error can be tenfold too, and isn't in the spread."}, "known_errors": ["Against measurements on small molecules, ωB97M-V missed three of our five marks. Its reaction enthalpies are off by 7 kJ/mol on average (8%) in 27 cases with no transition metal, which passed, and by 20 (24%) in 14 with one, which missed. Its 16 rates of abstraction are off threefold on average, which passed. Its 12 other rates are off twentyfold, and their changes between like cases by 106%, which missed. The worst are its only two of transition metals: Ti(NMe2)4 with NH3 is ten million times too slow, for no known reason, and Fe(CO)4 with H2, which changes spin, 20,000 times too fast. Its 20 activation energies are off by 7 kJ/mol (42%), which missed. In that order CCSD(T), which lacks that Ti case, is off by 6%, 16%, elevenfold, eightfold and 21%. Four more cases have no calculated rate. Nearly all the rates are of silanes and germanes, and none is of Mo, W, Ru, Rh or Ir, nor of an exchange between centres, a silylation, an addition to an oxo or a transfer of O.", "In 47 random cases with a rate, most of them small, a separate search from other random starts gave one over ten times higher in 1 (2%), by 300,000 times, and over ten times lower in 2.", "DFT refines only the potential's lowest saddle for a stage, unless that fails. "], "molecules": {"Sn(N(CH3)2)4": {"spin": "singlet", "reacting_bonds": ["Sn–N 2.01 Å, order 0.87"], "charges_e": ["Sn +0.66"], "dipole_D": 0.01, "symmetry_number": 4}, "HI": {"spin": "singlet", "reacting_bonds": ["H–I 1.61 Å, order 0.99"], "dipole_D": 0.51, "symmetry_number": 1}, "Sn(N(CH3)2)3I": {"spin": "singlet", "reacting_bonds": ["Sn–I 2.67 Å, order 0.97"], "charges_e": ["Sn +0.58"], "dipole_D": 1.35, "symmetry_number": 3}, "HN(CH3)2": {"spin": "singlet", "reacting_bonds": ["H–N 1.01 Å, order 0.98"], "dipole_D": 1.07, "symmetry_number": 1}}, "reaction_enthalpy_at_298_K_kJ_mol": {"ωB97M-V": -115.7, "PW6B95-D3(BJ)": -124.7, "PBE0-D3(BJ)": -126.9, "r²SCAN-D4": -124.2, "range": "11.2 kJ/mol, 9% of their mean size", "signs": "agree"}, "of_which_zero_point_kJ_mol": 17.6, "reaction_entropy_at_298_K_J_mol_K": 26.2, "ωB97M-V_reaction_free_energy_at_1_bar_kJ_mol": {"100 °C": -125.9, "200 °C": -129.0, "300 °C": -131.9, "400 °C": -134.8}, "paths": [{"whole_spin": "singlet", "tries": 100, "path": "The lowest found. A lower one may exist.", "stages": [{"no_saddle_in_DFT": "On the potential the free reactants can fall together into the products' complex with no barrier. ωB97X-D3(BJ) single points at 19 places on that approach, from +5 to -154 kJ/mol over those molecules in their lowest spins, rise by 10 kJ/mol, so there may be a barrier of up to about that, but a search from their top found no saddle of this reaction."}], "lowest_complexes_found": [{"what": "the products' complex", "enthalpy_over_the_free_reactants_at_298_K_kJ_mol": {"ωB97M-V": -146.6, "PW6B95-D3(BJ)": -150.9, "PBE0-D3(BJ)": -151.6, "r²SCAN-D4": -149.5, "range": "5.0 kJ/mol, 3% of their mean size", "signs": "agree"}, "entropy_at_298_K_J_mol_K": -148.1, "parting": ["Sn–N 2.51 Å, order 0.32", "H–I 3.23 Å, order 0.00"], "forming": ["Sn–I 2.69 Å, order 0.95", "H–N 1.02 Å, order 0.95"], "charge_on_the_first_reactants_atoms_e": 0.05}]}], "rates": {"no_saddle": "The methods enter only by the reaction's free energy, so their agreement says nothing of the rate's error.", "°C": [100, 200, 300, 400], "log10_rate_constant_cm3_per_molecule_and_s": {"hard spheres": [-9.6, -9.6, -9.5, -9.5]}, "ωB97M-V_log10_chance_per_collision": [0.0, 0.0, 0.0, 0.0], "ωB97M-V_limited_at_300_°C_by": "the reactants' meeting, so this is only a ceiling, and the need to line up can make the real rate far lower"}, "doubts": ["Some of these results are doubtful; see the notes after them."], "notes_on_the_results": {"doubts": ["A stage of the singlet path has no saddle in DFT, and its rate takes that stage to be no bottleneck."]}, "run_times": ["search over shapes, conformers and spins, with the learned potential OrbMol-v2, 2 runs (29 to 37 atoms): 132 to 261 s each on 16 vCPUs (AMD EPYC).", "ωB97X-D3(BJ) relaxations and vibrations, and single points in four functionals, in PySCF, 2 runs (29 to 37 atoms): 5,597 to 5,681 s each on 16 vCPUs (AMD EPYC, Intel Xeon).", "search over shapes, conformers and spins, with the learned potential OrbMol-v2, 2 runs (2 to 10 atoms): 7 to 25 s each on 4 vCPUs (AMD EPYC, Intel Xeon).", "ωB97X-D3(BJ) relaxations and vibrations, and single points in four functionals, in PySCF, 2 runs (2 to 10 atoms): 11 to 95 s each on 4 vCPUs (AMD EPYC).", "search for a reaction's path, with the learned potential OrbMol-v2 (39 atoms): 2,118 s on 16 vCPUs (Intel Xeon).", "ωB97X-D3(BJ) single points along a path, and a saddle search from its top, in PySCF (39 atoms): 20,501 s on 32 vCPUs (AMD EPYC).", "ωB97X-D3(BJ) relaxation of a complex, its vibrations, and single points in four functionals, in PySCF (39 atoms): 3,891 s on 32 vCPUs (AMD EPYC)."]}